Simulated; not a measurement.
{"material": "F-43m CdSe(110) on P4₂/mnm GeO₂(110)", "family": "junctions of semiconductors and insulators", "design": {"substrate": "GeO2", "film": "CdSe F-43m", "fit": 1}, "method": "One abrupt interface between two stoichiometric slabs in vacuum, at 0 K, with the film strained to the substrate. Indices are on the axes of each space group's standard setting. Each crystal was relaxed beforehand in r²SCAN+rVV10 in VASP. The learned potential PET-MAD ranked its faces and endings, and with D3 chose the arrangement, and but for magnetic metals and some other magnets set the film's thinning and inner displacements and each slab's far face, which DFT holds as they are. r²SCAN+rVV10 in our DFT code (PAW, 480 eV, dipole correction) relaxed up to 6 Å on each side of the interface, and the same atoms of each slab alone, for up to three pairs of endings. The values are those of the pair with the highest work of separation less the cost of its two cuts, which is the potential's less what the bare slabs gain in DFT. Band edges are those of the unstrained bulk crystals in HSE06, plus any spin–orbit shift from r²SCAN in VASP, lined up by the atoms' potentials in each slab's middle, and followed to the interface along any field there.", "check_against_measurements": {"summary": "The valence offsets were compared with published measurements on 103 pairs, whatever face was measured, and the conduction offsets on 40, many of them derived from measured gaps. They were 0.91 and 0.93 eV off (root mean square). Half of the valence offsets were within 0.38 eV, but 19 missed by over 1 eV, and the worst by 3.9 eV. Sorted afterwards, those with a face that is said to be made neutral by a partly filled plane, or with a warning of a field, did no better than predicting no change, and those with a gap of over 6 eV were about 1.2 eV off. The work and the dipole are unchecked. About a fifth of the library was added after this comparison: most of its magnets, ordered alloys and semimetals, every crystal of over 24 atoms, and those with Pr, Nd or a noble gas.", "properties": {"valence offset": {"bar": "missed, with a mean error in a change of 0.92 eV, against a bar of 0.35 and 1.76 for predicting no change", "least_change_taken_as_resolved": "0.95 eV"}, "conduction offset": {"bar": "missed, with a mean error in a change of 0.70 eV, against a bar of 0.35 and 1.42 for predicting no change", "least_change_taken_as_resolved": "0.95 eV"}}}, "known_limit": "Our DFT code often warns that a k-mesh, which is shifted off Γ, lacks the crystal's symmetry. For 107 bulk crystals with that warning, the HSE06 gaps were within 0.1 eV of VASP's. Its effect on the slabs is untested.", "warnings": ["Nothing tests how far the two crystals would react in time, or whether this interface could be grown. Other faces, endings or oxygen contents can give very different values."], "substrate": {"formula": "GeO2", "space_group": "P4_2/mnm", "lattice_lengths_A": [4.4, 4.4, 2.875], "face": "(110)", "cells_in_the_ending": 1, "outer_planes_before_relaxing": "O, Ge₂O₂ at 1.2 Å, O at 2.4 Å", "on_the_relaxed_bare_face": "each element's outermost atom lies at a depth of 0.0 Å for O and 1.1 Å for Ge", "hse06_gap_eV": 3.75, "r2scan_rvv10_gap_without_spin_orbit_coupling_eV": 2.51, "spin_orbit_coupling_included": true, "bare_ionisation_energy_eV": 9.32, "bare_electron_affinity_eV": 5.57}, "film": {"formula": "CdSe", "space_group": "F-43m", "lattice_lengths_A": [6.111, 6.111, 6.111], "face": "(110)", "cells_in_the_ending": 1, "outer_planes_before_relaxing": "CdSe, CdSe at 2.2 Å", "on_the_relaxed_bare_face": "each element's outermost atom lies at a depth of 0.0 Å for Se and 0.7 Å for Cd", "note": "The lattice lengths are the unstrained crystal's, and the bare levels the strained film's.", "hse06_gap_eV": 1.39, "r2scan_rvv10_gap_without_spin_orbit_coupling_eV": 1.01, "spin_orbit_coupling_included": true, "bare_ionisation_energy_eV": 6.18, "bare_electron_affinity_eV": 4.79}, "fit": "2 cells of CdSe(110) on 3 of GeO₂(110), with [001] along [1-10], in 53.7 Å² and 152 atoms; the film is strained by +1.8% and −0.2% in the plane and −0.9% along its normal", "values": {"valence_offset_eV": 2.1, "conduction_offset_eV": -0.26, "work_of_separation_J_per_m2": 0.92, "shortest_distance_across_A": 2.24, "interface_dipole_eV": -1.04, "alignment": "straddling (type I), with the lower conduction edge in CdSe and the higher valence edge in CdSe"}, "standard_errors": {}, "definitions": {"valence_offset_eV": "The film's valence edge less the substrate's.", "conduction_offset_eV": "The film's conduction edge less the substrate's.", "work_of_separation_J_per_m2": "The energy to part the interface into two relaxed slabs, with the film still strained.", "shortest_distance_across_A": "The shortest distance between an atom of the substrate and one of the film.", "interface_dipole_eV": "How far joining raises the film's levels against the substrate's, from where a common vacuum level puts them."}, "search": ["the learned potential PET-MAD, with D3's dispersion, relaxed 32 placings, and has a work of separation of 0.82 J/m² for this one", "GeO₂ ends, before relaxing and in one cell of its face, in O, Ge₂O₂ at 1.2 Å, O at 2.4 Å", "CdSe ends, before relaxing and in one cell of its face, in CdSe, CdSe at 2.2 Å"], "other_endings": [], "bonding": "shortest distance across 2.24 Å (Cd–O, the film's atom first); contacts within 1.17 times their covalent radii and 0.7 Å of both atoms' shortest: Cd–O 5.6 per nm² at 2.24–2.45 Å, Se–Ge 3.7 per nm² at 2.68 Å, Cd–Ge 1.9 per nm² at 3.07 Å", "structure": {"cell_A": [[0.0, 6.222, 0.0], [-8.626, 0.0, 0.0], [0.0, 0.0, 56.0]], "symbols": "O Ge Ge O O O O Ge Ge O O O O Ge Ge O O O O Ge Ge O O O O Ge Ge O O O O Ge Ge O O O O Ge Ge O O O O Ge Ge O O O O Ge Ge O O O O Ge Ge O O O O Ge Ge O O O O Ge Ge O O O O Ge Ge O O O O Ge Ge O O O O Ge Ge O O O O Ge Ge O O O O Ge Ge O O O O Ge Ge O O O Cd Se Cd Se Cd Se Cd Se Cd Se Cd Se Cd Se Cd Se Cd Se Cd Se Cd Se Cd Se Cd Se Cd Se Cd Se Cd Se Cd Se Cd Se Cd Se Cd Se Cd Se Cd Se", "substrate_atoms": 108, "positions_from_the_learned_potential_A": [[-5.75, 0.0, 7.48], [-5.75, 3.11, 8.86], [-4.32, 6.22, 8.55], [-4.31, 1.96, 8.58], [-4.31, 4.26, 8.57], [-5.75, 6.22, 9.92], [-5.75, 3.11, 10.66], [-5.75, 6.22, 11.79], [-4.31, 3.11, 11.9], [-4.31, 5.0, 11.85], [-4.31, 1.22, 11.84], [-5.75, 3.11, 13.06], [-5.75, 0.0, 13.75], [-5.75, 3.11, 14.96], [-4.31, 0.0, 14.96], [-4.31, 1.9, 14.96], [-4.31, 4.32, 14.96], [-5.75, 0.0, 16.17], [-5.75, 3.11, 16.86], [-5.75, 0.0, 18.07], [-4.31, 3.11, 18.07], [-4.31, 5.01, 18.07], [-4.31, 1.21, 18.07], [-5.75, 3.11, 19.28], [-5.75, 0.0, 19.97], [-5.75, 3.11, 21.19], [-4.34, 0.0, 21.13], [-4.32, 1.9, 21.18], [-4.31, 4.33, 21.19], [-5.74, 0.01, 22.42], [-5.75, 3.09, 23.08], [-5.73, 6.22, 24.34], [-4.31, 3.11, 24.37], [-4.26, 5.04, 24.29], [-4.27, 1.19, 24.35], [-5.77, 3.12, 25.51], [-2.88, 0.0, 7.48], [-2.88, 3.11, 8.86], [-1.44, 6.22, 8.55], [-1.44, 1.96, 8.58], [-1.44, 4.26, 8.57], [-2.87, 6.22, 9.92], [-2.88, 3.11, 10.66], [-2.88, 6.22, 11.79], [-1.44, 3.11, 11.9], [-1.44, 5.0, 11.85], [-1.44, 1.22, 11.84], [-2.88, 3.11, 13.06], [-2.88, 0.0, 13.75], [-2.88, 3.11, 14.96], [-1.44, 0.0, 14.96], [-1.44, 1.9, 14.96], [-1.44, 4.32, 14.96], [-2.88, 0.0, 16.17], [-2.88, 3.11, 16.86], [-2.88, 0.0, 18.07], [-1.44, 3.11, 18.07], [-1.44, 5.01, 18.07], [-1.44, 1.21, 18.07], [-2.88, 3.11, 19.28], [-2.88, 0.0, 19.97], [-2.88, 3.11, 21.19], [-1.42, 0.0, 21.13], [-1.43, 1.9, 21.18], [-1.44, 4.33, 21.19], [-2.88, 0.02, 22.3], [-2.87, 3.09, 23.09], [-2.87, 0.02, 24.05], [-1.43, 3.11, 24.37], [-1.49, 5.04, 24.29], [-1.48, 1.19, 24.36], [-2.87, 3.14, 25.54], [-0.0, 0.0, 7.48], [-0.0, 3.11, 8.86], [-7.19, 6.22, 8.55], [-7.19, 1.96, 8.58], [-7.19, 4.26, 8.57], [-8.63, 6.22, 9.92], [-0.0, 3.11, 10.66], [-0.0, 6.22, 11.79], [-7.19, 3.11, 11.9], [-7.19, 5.0, 11.85], [-7.19, 1.22, 11.84], [0.0, 3.11, 13.06], [0.0, 0.0, 13.75], [0.0, 3.11, 14.96], [-7.19, 0.0, 14.96], [-7.19, 1.9, 14.96], [-7.19, 4.32, 14.96], [0.0, 0.0, 16.17], [0.0, 3.11, 16.86], [0.0, 0.0, 18.07], [-7.19, 3.11, 18.07], [-7.19, 5.01, 18.07], [-7.19, 1.21, 18.07], [0.0, 3.11, 19.28], [0.0, 0.0, 19.97], [-0.0, 3.11, 21.19], [-7.19, 0.0, 21.2], [-7.19, 1.9, 21.18], [-7.19, 4.33, 21.19], [-0.01, 0.01, 22.42], [-0.0, 3.09, 23.09], [-0.02, 6.22, 24.34], [-7.19, 3.07, 24.32], [-7.19, 5.03, 24.41], [-7.19, 1.17, 24.42], [-8.6, 3.12, 25.51], [-2.89, 4.96, 47.79], [-5.04, 6.19, 48.52], [-5.04, 1.39, 46.33], [-2.89, 2.94, 46.16], [-2.89, 4.52, 44.02], [-5.04, 6.07, 44.11], [-5.05, 1.37, 41.94], [-2.89, 2.92, 41.94], [-2.89, 4.48, 39.8], [-5.05, 6.03, 39.8], [-5.05, 1.37, 37.66], [-2.89, 2.92, 37.66], [-2.89, 4.48, 35.52], [-5.05, 6.03, 35.52], [-5.05, 1.37, 33.37], [-2.89, 2.92, 33.37], [-2.89, 4.49, 31.25], [-5.01, 6.06, 31.21], [-5.06, 1.4, 29.01], [-2.89, 2.91, 29.14], [-2.87, 4.67, 27.18], [-5.2, 6.0, 26.97], [-7.2, 4.96, 47.79], [-0.73, 6.19, 48.52], [-0.73, 1.39, 46.33], [-7.2, 2.94, 46.16], [-7.2, 4.52, 44.02], [-0.73, 6.07, 44.11], [-0.73, 1.37, 41.94], [-7.2, 2.92, 41.94], [-7.2, 4.48, 39.8], [-0.73, 6.03, 39.8], [-0.73, 1.37, 37.66], [-7.2, 2.92, 37.66], [-7.2, 4.48, 35.52], [-0.73, 6.03, 35.52], [-0.73, 1.37, 33.37], [-7.2, 2.92, 33.37], [-7.2, 4.6, 31.31], [-0.77, 6.07, 31.21], [-0.73, 1.4, 29.01], [-7.2, 2.85, 29.34], [-7.18, 4.23, 27.17], [-0.55, 5.99, 26.97]], "relaxed_positions_A": [[-5.75, 0.0, 7.48], [-5.75, 3.11, 8.86], [-4.32, 6.22, 8.55], [-4.31, 1.96, 8.58], [-4.31, 4.26, 8.57], [-5.75, 6.22, 9.92], [-5.75, 3.11, 10.66], [-5.75, 6.22, 11.79], [-4.31, 3.11, 11.9], [-4.31, 5.0, 11.85], [-4.31, 1.22, 11.84], [-5.75, 3.11, 13.06], [-5.75, 0.0, 13.75], [-5.75, 3.11, 14.96], [-4.31, 0.0, 14.96], [-4.31, 1.9, 14.96], [-4.31, 4.32, 14.96], [-5.75, 0.0, 16.17], [-5.75, 3.11, 16.86], [-5.75, 0.0, 18.07], [-4.31, 3.11, 18.07], [-4.31, 5.01, 18.07], [-4.31, 1.21, 18.07], [-5.75, 3.11, 19.28], [-5.75, 0.0, 19.97], [-5.75, 3.11, 21.2], [-4.33, 0.0, 21.13], [-4.31, 1.9, 21.17], [-4.31, 4.33, 21.19], [-5.74, 0.01, 22.42], [-5.75, 3.09, 23.09], [-5.73, 6.22, 24.34], [-4.32, 3.11, 24.38], [-4.26, 5.04, 24.27], [-4.27, 1.19, 24.35], [-5.77, 3.11, 25.51], [-2.88, 0.0, 7.48], [-2.88, 3.11, 8.86], [-1.44, 6.22, 8.55], [-1.44, 1.96, 8.58], [-1.44, 4.26, 8.57], [-2.87, 6.22, 9.92], [-2.88, 3.11, 10.66], [-2.88, 6.22, 11.79], [-1.44, 3.11, 11.9], [-1.44, 5.0, 11.85], [-1.44, 1.22, 11.84], [-2.88, 3.11, 13.06], [-2.88, 0.0, 13.75], [-2.88, 3.11, 14.96], [-1.44, 0.0, 14.96], [-1.44, 1.9, 14.96], [-1.44, 4.32, 14.96], [-2.88, 0.0, 16.17], [-2.88, 3.11, 16.86], [-2.88, 0.0, 18.07], [-1.44, 3.11, 18.07], [-1.44, 5.01, 18.07], [-1.44, 1.21, 18.07], [-2.88, 3.11, 19.28], [-2.88, 0.0, 19.97], [-2.88, 3.11, 21.21], [-1.42, 0.0, 21.13], [-1.44, 1.9, 21.17], [-1.44, 4.33, 21.19], [-2.88, 0.02, 22.3], [-2.88, 3.1, 23.1], [-2.88, 0.02, 24.06], [-1.43, 3.11, 24.38], [-1.49, 5.04, 24.28], [-1.48, 1.19, 24.35], [-2.88, 3.14, 25.53], [-0.0, 0.0, 7.48], [-0.0, 3.11, 8.86], [-7.19, 6.22, 8.55], [-7.19, 1.96, 8.58], [-7.19, 4.26, 8.57], [-8.63, 6.22, 9.92], [-0.0, 3.11, 10.66], [-0.0, 6.22, 11.79], [-7.19, 3.11, 11.9], [-7.19, 5.0, 11.85], [-7.19, 1.22, 11.84], [0.0, 3.11, 13.06], [0.0, 0.0, 13.75], [0.0, 3.11, 14.96], [-7.19, 0.0, 14.96], [-7.19, 1.9, 14.96], [-7.19, 4.32, 14.96], [0.0, 0.0, 16.17], [0.0, 3.11, 16.86], [0.0, 0.0, 18.07], [-7.19, 3.11, 18.07], [-7.19, 5.01, 18.07], [-7.19, 1.21, 18.07], [0.0, 3.11, 19.28], [0.0, 0.0, 19.97], [-0.0, 3.11, 21.2], [-7.19, 0.0, 21.21], [-7.19, 1.9, 21.17], [-7.19, 4.33, 21.19], [-0.01, 0.0, 22.42], [-0.0, 3.09, 23.08], [-0.02, 6.22, 24.34], [-7.19, 3.07, 24.33], [-7.19, 5.03, 24.4], [-7.19, 1.17, 24.41], [-8.61, 3.11, 25.51], [-2.88, 4.97, 47.79], [-5.04, 6.19, 48.53], [-5.04, 1.4, 46.33], [-2.88, 2.94, 46.17], [-2.88, 4.53, 44.03], [-5.04, 6.08, 44.11], [-5.04, 1.38, 41.94], [-2.89, 2.93, 41.94], [-2.89, 4.49, 39.8], [-5.04, 6.04, 39.8], [-5.04, 1.38, 37.66], [-2.89, 2.93, 37.66], [-2.89, 4.49, 35.52], [-5.04, 6.04, 35.52], [-5.04, 1.38, 33.38], [-2.89, 2.93, 33.38], [-2.88, 4.5, 31.28], [-5.01, 6.07, 31.21], [-5.04, 1.41, 29.02], [-2.88, 2.93, 29.14], [-2.88, 4.67, 27.18], [-5.21, 6.01, 26.96], [-7.19, 4.97, 47.79], [-0.72, 6.19, 48.53], [-0.72, 1.4, 46.33], [-7.2, 2.94, 46.17], [-7.2, 4.53, 44.03], [-0.73, 6.08, 44.11], [-0.73, 1.38, 41.94], [-7.2, 2.93, 41.94], [-7.2, 4.49, 39.8], [-0.73, 6.04, 39.8], [-0.73, 1.38, 37.66], [-7.2, 2.93, 37.66], [-7.2, 4.49, 35.52], [-0.73, 6.04, 35.52], [-0.73, 1.38, 33.38], [-7.2, 2.93, 33.38], [-7.2, 4.61, 31.33], [-0.76, 6.07, 31.2], [-0.73, 1.41, 29.02], [-7.2, 2.85, 29.34], [-7.19, 4.22, 27.18], [-0.55, 6.01, 26.96]], "largest_force_eV_per_A": 0.209}, "run_times": ["structure search with the learned potential PET-MAD and D3 (152 atoms): 351 s on 16 vCPUs (Intel Xeon).", "r²SCAN+rVV10 potentials and edges of a bulk crystal in our DFT code, 2 runs (2 to 6 atoms): 4 to 6 s each on 16 vCPUs (AMD EPYC, Intel Xeon).", "HSE06 band edges of a bulk crystal in our DFT code, 2 runs (2 to 6 atoms): 5 to 11 s each on 16 vCPUs (AMD EPYC, Intel Xeon).", "r²SCAN+rVV10 relaxation of a slab in our DFT code, 3 runs (44 to 152 atoms): 53 to 854 s each on 16 vCPUs (AMD EPYC, Intel Xeon).", "r²SCAN+rVV10 single point of a slab in our DFT code, 3 runs (44 to 152 atoms): 69 to 474 s each on 16 vCPUs (AMD EPYC, Intel Xeon)."]}